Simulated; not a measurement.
{"property": "segregation of a dopant, solute or vacancy to a planar fault", "host": "Cu", "host_structure": "fcc", "fault": "top of the slip by 1/2[1 -1 0] on (1 1 0)", "guest": "Nb on a site of Cu", "series": ["Guests on sites of Cu at the top of the slip by 1/2[1 -1 0] on (1 1 0) in fcc Cu"], "definition": "A segregation energy is that of the cell with the guest at a site, less that with it at the reference, 10.8 Å from the fault's middle. A negative one means that the fault binds the guest. The crystal has slipped by 0.50 of the vector, where its energy is highest, so a negative one lowers the barrier to slip.", "method": "r²SCAN, with plane waves and PAW, in a fixed periodic cell of 136 sites, in which the faults lie 22 Å apart and the guest 8.8 Å from its images. The learned potential PET-MAD, which knows no charge, relaxed 15 starts, with the guest or its neighbours pushed off each site. r²SCAN relaxed every atom, from each ideal site, keeping each start's symmetry, with each atomic plane's centre held sideways. The plane waves faded out smoothly about a cutoff of 450 eV, with Gaussian smearing of 0.2 eV, and energies are taken to zero width. It was relaxed on 4×4×1 k-points, and its energy is on 7×7×2. The DFT code's search for lower electronic states ran on each final structure, on the coarser mesh, and included magnetic ones. PBEsol and RPBE repeated the main sites as single points on r²SCAN's structures, at 360 and 360 eV. The structures were scaled by 0.997 for PBEsol and 1.027 for RPBE, which brings the pure host to that functional's own volume. There is no spin–orbit coupling, and no vibration or temperature. Neighbours are listed out to 3.08 Å, or to 1.22 times the nearest one's distance if that is more.", "known_errors": "These segregation energies haven't been checked against measurements. Wider or longer cells, or denser k-meshes, moved the energies of ten substitutional solutes in nonmagnetic elemental metals by 0.005 eV (5%) on average, and at most by 0.02. Larger cells weren't tried in compounds. A search with three times the starts and no symmetry changed one of 13 cases drawn at random, none of them an interstitial, by over 0.01 eV. That was Ni in TiN, by 0.06, which can leave its site in several directions. A metal's expansion is an estimate, corrected by the finer mesh's stress and a guessed stiffness, and can differ by 0.05 Å from its relaxed structure's.", "doubts": ["Some of these results are doubtful; see the notes after them."], "segregation_energy_on_the_site_nearest_the_fault's_middle_eV": {"r2SCAN": -0.07, "PBEsol": -0.049, "RPBE": -0.002}, "agreement": "A method is within 0.01 of zero, so the sign is unsure. They span 0.068, or 169% of their mean size.", "lowest_site_near_the_fault": {"height_ang": -1.9, "segregation_energy_eV": {"r2SCAN": -0.153, "PBEsol": -0.159, "RPBE": -0.124}}, "sites": [{"height_ang": -0.75, "segregation_energy_eV": {"r2SCAN": -0.07, "PBEsol": -0.049, "RPBE": -0.002}, "r2SCAN": {"without_the_guest": {"neighbours_ang": "2 Cu at 2.328, 1 Cu at 2.465, 4 Cu at 2.476, 2 Cu at 2.528, 2 Cu at 2.932", "bader_charge_e": -0.02}, "neighbours_ang": "1 Cu at 2.444, 1 Cu at 2.449, 4 Cu at 2.622, 2 Cu at 2.644, 1 Cu at 2.675, 2 Cu at 2.831", "move_off_the_site_ang": 0.2, "bader_charge_e": 1.15, "segregation_on_the_coarser_mesh_eV": -0.056}}, {"height_ang": -1.9, "segregation_energy_eV": {"r2SCAN": -0.153, "PBEsol": -0.159, "RPBE": -0.124}, "r2SCAN": {"without_the_guest": {"neighbours_ang": "4 Cu at 2.476, 2 Cu at 2.528, 4 Cu at 2.551, 1 Cu at 2.557, 2 Cu at 2.932", "bader_charge_e": 0.01}, "neighbours_ang": "4 Cu at 2.580, 2 Cu at 2.589, 4 Cu at 2.631, 1 Cu at 2.676, 2 Cu at 2.844", "move_off_the_site_ang": 0.09, "bader_charge_e": 1.13, "segregation_on_the_coarser_mesh_eV": -0.154}}, {"height_ang": -3.21, "segregation_energy_eV": {"r2SCAN": -0.002}, "r2SCAN": {"without_the_guest": {"neighbours_ang": "1 Cu at 2.465, 1 Cu at 2.514, 4 Cu at 2.520, 2 Cu at 2.528, 4 Cu at 2.551", "bader_charge_e": 0.0}, "neighbours_ang": "1 Cu at 2.555, 2 Cu at 2.585, 4 Cu at 2.596, 5 Cu at 2.605", "move_off_the_site_ang": 0.02, "bader_charge_e": 1.11, "segregation_on_the_coarser_mesh_eV": 0.003}}, {"height_ang": -9.52, "segregation_energy_eV": {"r2SCAN": -0.03}, "r2SCAN": {"without_the_guest": {"neighbours_ang": "12 Cu at 2.529", "bader_charge_e": 0.0}, "neighbours_ang": "2 Cu at 2.586, 8 Cu at 2.595, 2 Cu at 2.601", "move_off_the_site_ang": 0.0, "bader_charge_e": 1.1, "segregation_on_the_coarser_mesh_eV": -0.054}}, {"height_ang": 10.78, "role": "the reference", "stands_at_eV": 0.0, "r2SCAN": {"without_the_guest": {"neighbours_ang": "12 Cu at 2.529", "bader_charge_e": 0.0}, "neighbours_ang": "2 Cu at 2.586, 8 Cu at 2.595, 2 Cu at 2.600", "move_off_the_site_ang": 0.0, "bader_charge_e": 1.1}}], "relaxation_volume_at_the_reference_from_the_cell's_pressure_r2SCAN_ang3": 8.0, "clean_fault_r2SCAN": {"energy_mJ_per_m2": 772, "expansion_along_the_normal_ang": 0.07, "volume_for_each_site_ang3": 11.47}, "perfect_crystal_r2SCAN": {"space_group": "Fm-3m (225)", "unstrained_cell_to_which_the_indices_refer": {"a_ang": 3.576, "b_ang": 3.576, "c_ang": 3.576, "alpha": 90.0, "beta": 90.0, "gamma": 90.0}, "bulk_modulus_at_fixed_shape_and_sites_GPa": 162}, "structures_r2SCAN": {"about": "The atoms are those nearest the guest, in Å from it, with z along the fault's normal.", "cell_ang": [[5.057, -7.151, 0.0], [5.057, 7.151, 0.0], [0.0, -1.788, 21.56]], "at_a_height_of_-0.75_ang": ["Nb 0.000 0.000 0.000", "Cu 0.000 1.922 1.509", "Cu 0.000 -1.931 1.506", "Cu 1.301 1.793 -1.401", "Cu -1.301 1.793 -1.401", "Cu -1.297 -1.793 -1.405", "Cu 1.297 -1.793 -1.405", "Cu 2.630 -0.003 -0.264", "Cu -2.630 -0.003 -0.264", "Cu 0.000 0.001 -2.675", "Cu 1.236 -0.003 2.546", "Cu -1.236 -0.003 2.546", "Cu 2.436 1.751 1.271", "Cu -2.436 1.751 1.271", "Cu -2.435 -1.753 1.274", "Cu 2.435 -1.753 1.274", "Cu 0.000 3.497 -0.205", "Cu 0.000 -3.500 -0.212", "Cu 2.536 -0.001 -2.697", "Cu -2.536 -0.001 -2.697", "Cu 0.000 1.815 3.871", "Cu 0.000 -1.817 3.869", "Cu 2.530 3.575 -0.188", "Cu -2.530 3.575 -0.188", "Cu 3.817 1.824 -1.370", "Cu -3.817 1.824 -1.370", "Cu 0.000 3.559 -2.686", "Cu 0.000 -3.563 -2.691", "Cu 3.787 0.000 2.416", "Cu -3.787 0.000 2.416"], "at_the_reference": ["Nb 0.000 0.000 0.000", "Cu 2.586 0.000 0.000", "Cu -2.586 0.000 0.000", "Cu 1.300 -1.833 1.299", "Cu 1.299 -1.831 -1.303", "Cu 1.299 1.831 1.303", "Cu 1.300 1.833 -1.299", "Cu -1.300 -1.833 1.299", "Cu -1.299 -1.831 -1.303", "Cu -1.299 1.831 1.303", "Cu -1.300 1.833 -1.299", "Cu 0.000 0.003 -2.600", "Cu 0.000 -0.003 2.600", "Cu 0.000 3.553 0.003", "Cu 0.000 -3.553 -0.003", "Cu 2.525 0.000 -2.533", "Cu 2.525 0.000 2.533", "Cu -2.525 0.000 -2.533", "Cu -2.525 0.000 2.533", "Cu -2.528 -3.576 0.000", "Cu -2.528 3.576 0.000", "Cu 0.000 -3.583 2.550", "Cu 0.000 3.583 -2.550", "Cu 3.805 -1.800 1.274", "Cu 3.805 1.800 -1.274", "Cu -3.805 -1.800 1.274", "Cu -3.805 1.800 -1.274", "Cu 0.000 3.583 2.553", "Cu 0.000 -3.583 -2.553", "Cu 1.259 -1.785 3.825"]}, "notes_on_the_results": {"doubts": ["The two farthest sites differ by 0.030 eV, or 20% of the largest energy near the fault, so the reference is that uncertain."]}, "run_times": ["r²SCAN relaxation of the perfect crystal, in the DFT code (1 atoms): 12 s on 8 vCPUs (AMD EPYC).", "r²SCAN single points of the perfect crystal, in the DFT code (17 atoms): 338 s on 8 vCPUs (AMD EPYC).", "r²SCAN relaxations and single points along a slip, in the DFT code (17 atoms): 1,095 s on 16 vCPUs (AMD EPYC).", "a search of a guest's sites and forms on the learned potential PET-MAD (136 atoms): 66 s on 16 vCPUs (AMD EPYC).", "r²SCAN runs of the wide cell without a guest, in the DFT code, 2 runs (136 atoms): 112 to 1,100 s each on 16 vCPUs (AMD EPYC, Intel Xeon).", "r²SCAN relaxation and single point of a guest at one site, in the DFT code, 5 runs (136 atoms): 1,725 to 3,944 s each on 16 vCPUs (AMD EPYC 9755, Intel Xeon, Intel Xeon 6975P-C).", "PBEsol search for the perfect crystal's volume, in the DFT code (1 atoms): 4 s on 8 vCPUs (AMD EPYC).", "PBEsol single points on r²SCAN's structures, in the DFT code, 3 runs (136 atoms): 459 to 764 s each on 16 vCPUs (AMD EPYC 9R45, Intel Xeon, Intel Xeon 6975P-C).", "RPBE search for the perfect crystal's volume, in the DFT code (1 atoms): 6 s on 8 vCPUs (AMD EPYC).", "RPBE single points on r²SCAN's structures, in the DFT code, 3 runs (136 atoms): 607 to 1,481 s each on 16 vCPUs (AMD EPYC 9755, Intel Xeon, Intel Xeon 6975P-C)."]}